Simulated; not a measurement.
{"series": "Ti clusters on bare β-Mo₂N(001)", "what_changes": "the number of atoms", "about": "These values are gathered from the members' own records, and the series may have further members that aren't given here. A pair of members is compared in the methods that have both. The methods disagree on it if two put it in opposite orders, each by more than any stated margin, and it's otherwise too close to tell if one is within that margin. Signs are counted likewise. A percentage is null where the mean size is within the margin. Agreement between methods doesn't show that they're right.", "quantities": [{"quantity": "binding of the last atom, against a lone adatom, in eV", "methods_and_checks": ["Slab DFT in our DFT code, on the lowest flat and heaped clusters that a search with learned potentials and DFT found. Each semilocal method relaxed those, and any hybrid's or VASP's values are single points. A positive binding is a gain. One that breaks or much stretches a bond of the slab counts as reacted, and is used only where no other was found, or where most clusters react. A cluster is heaped if an atom sits on top of others, or stands over 1.2 Å above one and clearly further from the slab, so an upright one counts. Any other is called flat, and can be tilted, puckered or even three-dimensional. Either may be a saddle. This method missed our own marks against measurements. In r²SCAN+rVV10, dimers' binding on metals had a median error of 47% (0.09 eV; always guessing the measured median gives 34%), too strong in 6 of 14, with the right sign in 10 of 11 changes over 0.1 eV. Lone atoms' binding, nearly all on metals, had a median error of 26% (0.53 eV; always guessing the measured median gives 15%), too strong in 21 of 26, with the right sign in 48 of 62 changes over 0.1 eV. Whether the flat cluster of six is the lower gave the observed wetting in 50 of 59 pairs, and wrongly said 'wets' in 9 and 'does not wet' in 0, while guessing that metals alone are wetted gets 50. No nitride, silica or passivated face was among these. The search can miss a form's lowest cluster, and the slab, its mesh or a sheet's cell can be too small. A search of twice the effort from another seed, on 25 random pairs whose surface mostly stays intact, ended over 0.1 eV lower for 8 of 129 structures and as much higher for 1 (by at most 1.2 eV, or 11% of that one's binding against free atoms). It found 6 forms that the first hadn't, and missed 3. With a denser mesh (and a metal one layer thicker) or a wider sheet, the binding per atom of 12 clusters of four against free atoms moved by at most 0.09 eV (2%). Heaped less flat moved by at most 0.11 eV (10% of its mean size), but for one case whose new search missed the lowest heap, by 2.0 eV."], "members": [{"member": "2 atoms", "note": "In r²SCAN+rVV10 and RPBE its lone adatom is another, from a wider search. Its own record lists doubts.", "PBEsol": 0.41, "r²SCAN+rVV10": 0.4, "RPBE": 0.45}, {"member": "3 atoms", "note": "In r²SCAN+rVV10 and RPBE its lone adatom is another, from a wider search. Its own record lists doubts.", "PBEsol": 0.66, "r²SCAN+rVV10": 0.77, "RPBE": 0.82}, {"member": "4 atoms", "note": "A reacted structure lies 0.6 eV lower in PBEsol. In r²SCAN+rVV10 and RPBE its lone adatom is another, from a wider search. Its own record lists doubts.", "PBEsol": 1.19, "r²SCAN+rVV10": 1.05, "RPBE": 1.17}, {"member": "5 atoms", "note": "A reacted structure lies 1.7 eV lower in PBEsol. In r²SCAN+rVV10 and RPBE its lone adatom is another, from a wider search. Its own record lists doubts.", "PBEsol": 0.4, "r²SCAN+rVV10": 0.45, "RPBE": 0.49}, {"member": "6 atoms", "note": "A reacted structure lies 1.5 eV lower in PBEsol. In r²SCAN+rVV10 and RPBE its lone adatom is another, from a wider search. Its own record lists doubts.", "PBEsol": 0.86, "r²SCAN+rVV10": 1.03, "RPBE": 0.94}], "agreement": {"margin": 0.05, "all methods": {"on_each_member's_sign": {"agree": 5, "disagree": 0}, "on_each_pair's_order": {"agree": 8, "disagree": 0, "too_close_to_tell": 2}}, "r²SCAN+rVV10 against PBEsol": {"on_each_member's_sign": {"agree": 5, "disagree": 0}, "on_each_pair's_order": {"agree": 8, "disagree": 0, "too_close_to_tell": 2}, "mean_difference": 0.036, "mean_absolute_difference_as_percent_of_the_mean_size": 13.6, "mean_absolute_difference_in_changes_between_members_as_percent_of_their_mean_size": 36.5}, "RPBE against PBEsol": {"on_each_member's_sign": {"agree": 5, "disagree": 0}, "on_each_pair's_order": {"agree": 9, "disagree": 0, "too_close_to_tell": 1}, "mean_difference": 0.07, "mean_absolute_difference_as_percent_of_the_mean_size": 11.1, "mean_absolute_difference_in_changes_between_members_as_percent_of_their_mean_size": 20.2}}}, {"quantity": "energy per atom over the bulk metal, in eV", "methods_and_checks": ["Slab DFT in our DFT code, on the lowest flat and heaped clusters that a search with learned potentials and DFT found. Each semilocal method relaxed those, and any hybrid's or VASP's values are single points. A positive binding is a gain. One that breaks or much stretches a bond of the slab counts as reacted, and is used only where no other was found, or where most clusters react. A cluster is heaped if an atom sits on top of others, or stands over 1.2 Å above one and clearly further from the slab, so an upright one counts. Any other is called flat, and can be tilted, puckered or even three-dimensional. Either may be a saddle. This method missed our own marks against measurements. In r²SCAN+rVV10, dimers' binding on metals had a median error of 47% (0.09 eV; always guessing the measured median gives 34%), too strong in 6 of 14, with the right sign in 10 of 11 changes over 0.1 eV. Lone atoms' binding, nearly all on metals, had a median error of 26% (0.53 eV; always guessing the measured median gives 15%), too strong in 21 of 26, with the right sign in 48 of 62 changes over 0.1 eV. Whether the flat cluster of six is the lower gave the observed wetting in 50 of 59 pairs, and wrongly said 'wets' in 9 and 'does not wet' in 0, while guessing that metals alone are wetted gets 50. No nitride, silica or passivated face was among these. The search can miss a form's lowest cluster, and the slab, its mesh or a sheet's cell can be too small. A search of twice the effort from another seed, on 25 random pairs whose surface mostly stays intact, ended over 0.1 eV lower for 8 of 129 structures and as much higher for 1 (by at most 1.2 eV, or 11% of that one's binding against free atoms). It found 6 forms that the first hadn't, and missed 3. With a denser mesh (and a metal one layer thicker) or a wider sheet, the binding per atom of 12 clusters of four against free atoms moved by at most 0.09 eV (2%). Heaped less flat moved by at most 0.11 eV (10% of its mean size), but for one case whose new search missed the lowest heap, by 2.0 eV."], "members": [{"member": "2 atoms", "note": "In r²SCAN+rVV10 and RPBE its lone adatom is another, from a wider search. Its own record lists doubts.", "PBEsol": 0.48, "r²SCAN+rVV10": 0.45, "RPBE": 0.7}, {"member": "3 atoms", "note": "In r²SCAN+rVV10 and RPBE its lone adatom is another, from a wider search. Its own record lists doubts.", "PBEsol": 0.33, "r²SCAN+rVV10": 0.26, "RPBE": 0.5}, {"member": "4 atoms", "note": "A reacted structure lies 0.6 eV lower in PBEsol. In r²SCAN+rVV10 and RPBE its lone adatom is another, from a wider search. Its own record lists doubts.", "PBEsol": 0.12, "r²SCAN+rVV10": 0.09, "RPBE": 0.32}, {"member": "5 atoms", "note": "A reacted structure lies 1.7 eV lower in PBEsol. In r²SCAN+rVV10 and RPBE its lone adatom is another, from a wider search. Its own record lists doubts.", "PBEsol": 0.15, "r²SCAN+rVV10": 0.11, "RPBE": 0.34}, {"member": "6 atoms", "note": "A reacted structure lies 1.5 eV lower in PBEsol. In r²SCAN+rVV10 and RPBE its lone adatom is another, from a wider search. Its own record lists doubts.", "PBEsol": 0.1, "r²SCAN+rVV10": 0.03, "RPBE": 0.28}], "agreement": {"margin": 0.04, "all methods": {"on_each_member's_sign": {"agree": 4, "disagree": 0, "too_close_to_tell": 1}, "on_each_pair's_order": {"agree": 8, "disagree": 0, "too_close_to_tell": 2}}, "r²SCAN+rVV10 against PBEsol": {"on_each_member's_sign": {"agree": 4, "disagree": 0, "too_close_to_tell": 1}, "on_each_pair's_order": {"agree": 8, "disagree": 0, "too_close_to_tell": 2}, "mean_difference": -0.048, "mean_absolute_difference_as_percent_of_the_mean_size": 20.3, "mean_absolute_difference_in_changes_between_members_as_percent_of_their_mean_size": 12.4}, "RPBE against PBEsol": {"on_each_member's_sign": {"agree": 5, "disagree": 0}, "on_each_pair's_order": {"agree": 8, "disagree": 0, "too_close_to_tell": 2}, "mean_difference": 0.192, "mean_absolute_difference_as_percent_of_the_mean_size": 81.4, "mean_absolute_difference_in_changes_between_members_as_percent_of_their_mean_size": 12.4}}}, {"quantity": "heaped less flat, for the whole cluster (positive if flat is lower), in eV", "methods_and_checks": ["Slab DFT in our DFT code, on the lowest flat and heaped clusters that a search with learned potentials and DFT found. Each semilocal method relaxed those, and any hybrid's or VASP's values are single points. A positive binding is a gain. One that breaks or much stretches a bond of the slab counts as reacted, and is used only where no other was found, or where most clusters react. A cluster is heaped if an atom sits on top of others, or stands over 1.2 Å above one and clearly further from the slab, so an upright one counts. Any other is called flat, and can be tilted, puckered or even three-dimensional. Either may be a saddle. This method missed our own marks against measurements. In r²SCAN+rVV10, dimers' binding on metals had a median error of 47% (0.09 eV; always guessing the measured median gives 34%), too strong in 6 of 14, with the right sign in 10 of 11 changes over 0.1 eV. Lone atoms' binding, nearly all on metals, had a median error of 26% (0.53 eV; always guessing the measured median gives 15%), too strong in 21 of 26, with the right sign in 48 of 62 changes over 0.1 eV. Whether the flat cluster of six is the lower gave the observed wetting in 50 of 59 pairs, and wrongly said 'wets' in 9 and 'does not wet' in 0, while guessing that metals alone are wetted gets 50. No nitride, silica or passivated face was among these. The search can miss a form's lowest cluster, and the slab, its mesh or a sheet's cell can be too small. A search of twice the effort from another seed, on 25 random pairs whose surface mostly stays intact, ended over 0.1 eV lower for 8 of 129 structures and as much higher for 1 (by at most 1.2 eV, or 11% of that one's binding against free atoms). It found 6 forms that the first hadn't, and missed 3. With a denser mesh (and a metal one layer thicker) or a wider sheet, the binding per atom of 12 clusters of four against free atoms moved by at most 0.09 eV (2%). Heaped less flat moved by at most 0.11 eV (10% of its mean size), but for one case whose new search missed the lowest heap, by 2.0 eV."], "members": [{"member": "4 atoms", "note": "A reacted structure lies 0.6 eV lower in PBEsol. In r²SCAN+rVV10 and RPBE its lone adatom is another, from a wider search. Its own record lists doubts.", "PBEsol": 2.87, "r²SCAN+rVV10": 2.52, "RPBE": 2.13}, {"member": "5 atoms", "note": "A reacted structure lies 1.7 eV lower in PBEsol. In r²SCAN+rVV10 and RPBE its lone adatom is another, from a wider search. Its own record lists doubts.", "PBEsol": 0.68, "r²SCAN+rVV10": 0.68, "RPBE": 0.52}, {"member": "6 atoms", "note": "A reacted structure lies 1.5 eV lower in PBEsol. In r²SCAN+rVV10 and RPBE its lone adatom is another, from a wider search. Its own record lists doubts.", "PBEsol": 0.93, "r²SCAN+rVV10": 1.13, "RPBE": 0.77}], "agreement": {"margin": 0.05, "all methods": {"on_each_member's_sign": {"agree": 3, "disagree": 0}, "on_each_pair's_order": {"agree": 3, "disagree": 0}}, "r²SCAN+rVV10 against PBEsol": {"on_each_member's_sign": {"agree": 3, "disagree": 0}, "on_each_pair's_order": {"agree": 3, "disagree": 0}, "mean_difference": -0.05, "mean_absolute_difference_as_percent_of_the_mean_size": 12.3, "mean_absolute_difference_in_changes_between_members_as_percent_of_their_mean_size": 25.1}, "RPBE against PBEsol": {"on_each_member's_sign": {"agree": 3, "disagree": 0}, "on_each_pair's_order": {"agree": 3, "disagree": 0}, "mean_difference": -0.353, "mean_absolute_difference_as_percent_of_the_mean_size": 23.7, "mean_absolute_difference_in_changes_between_members_as_percent_of_their_mean_size": 26.5}}}]}